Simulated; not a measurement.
{"material": "P2₁3 PtAl(110) on P-4m2 AlGaAs₂(100) [zincblende (110)]", "family": "metals on semiconductors and insulators", "design": {"substrate": "AlGaAs2", "film": "PtAl", "fit": 1}, "method": "One abrupt interface between two stoichiometric slabs in vacuum, at 0 K, with the film strained to the substrate. Indices are on the axes of each space group's standard setting. Each crystal was relaxed beforehand in r²SCAN+rVV10 in VASP. The learned potential PET-MAD ranked its faces and endings, and with D3 chose the arrangement, and but for magnetic metals and some other magnets set the film's thinning and inner displacements and each slab's far face, which DFT holds as they are. r²SCAN+rVV10 in our DFT code (PAW, 480 eV, dipole correction) relaxed up to 6 Å on each side of the interface, and the same atoms of each slab alone, for up to three pairs of endings. The values are those of the pair with the highest work of separation less the cost of its two cuts, which is the potential's less what the bare slabs gain in DFT. Band edges are those of the unstrained bulk crystals in HSE06, plus any spin–orbit shift from r²SCAN in VASP, lined up by the atoms' potentials in each slab's middle, and followed to the interface along any field there.", "check_against_measurements": {"summary": "The barriers were compared with published measurements on 249 pairs, whatever face was measured and with a pair's two barriers related by its measured gap, and were 0.45 eV off for electrons and 0.53 for holes (root mean square), with the largest misses on wide gaps. Their differences between two substrates under one metal beat predicting none, though for electrons only narrowly without the gaps of over 5 eV, but those between two metals on one substrate didn't: they were 0.44 eV off against 0.38, though 70% of those measured at 0.2 eV or more had the right sign. The works were compared with those of 62 pairs, mostly from liquid drops on ceramics or glass and then raised by 28% (the median by which the solid metals' calculated surface energies exceed their liquids' measured surface tensions), and were 0.76 J/m² too high on average, most of all on nitrides, SiC and diamond, and their differences were worse than predicting none (1.04 against 0.54 J/m²). The dipole is unchecked. Where two metals' barriers were calculated to differ by 0.65 eV or more, the measured difference was typically a third of that, so a ranking of metals is the calculation's, and may not hold in real contacts. The 25 electron barriers that were calculated at 0.6 eV or less, with 1.5 eV or more for holes, were 0.5 eV too low on average. About a fifth of the library was added after this comparison: most of its magnets, ordered alloys and semimetals, every crystal of over 24 atoms, and those with Pr, Nd or a noble gas. Eleven electron barriers with those metals, seven of them Cr's, were then 0.77 eV off, or 0.43 without Cr on BN, which was 2.2 eV too low. Three more were stopped unfinished.", "properties": {"electron barrier": {"bar": "missed, with an error in a change of substrate of 0.63 eV, against a bar of 0.40 and 1.31 for predicting no change", "least_change_taken_as_resolved": "0.65 eV"}, "hole barrier": {"bar": "missed, with an error in a change of substrate of 0.80 eV, against a bar of 0.40 and 1.71 for predicting no change", "least_change_taken_as_resolved": "0.8 eV"}}, "failed": {"a barrier's change between two metals on one substrate": "an error of 0.44 eV, against a bar of 0.40 and 0.38 for predicting no change", "work of separation": "an error in a change of 1.04 J/m², against a bar of 0.45 and 0.54 for predicting no change"}}, "known_limit": "Against measurements of liquid metals on crystals with a gap, this method's works of separation did worse than predicting no change. They are those of ideal, clean faces, and can be many times the measured ones, above all on diamond, SiC and nitrides.", "warnings": ["Under this face, AlGaAs₂'s ordered cell has planes with unlike shares of Ga and Al, where a random alloy's are alike. So its bare levels and the values belong to this ordering and ending, and needn't be the alloy's.", "AlGaAs₂ is a small ordered cell, which stands for a crystal whose mixed atoms are usually disordered. Its gap and band edges may differ from a random one's by a few tenths of an eV.", "Nothing tests how far the two crystals would react in time, or whether this interface could be grown. Other faces, endings or oxygen contents can give very different values."], "caution": "Some of these results are doubtful; see the notes after them.", "substrate": {"formula": "AlGaAs2", "space_group": "P-4m2", "lattice_lengths_A": [3.996, 3.996, 5.672], "face": "(100)", "cells_in_the_ending": 1, "outer_planes_before_relaxing": "AlAs, GaAs at 2.0 Å", "on_the_relaxed_bare_face": "each element's outermost atom lies at a depth of 0.0 Å for As, 0.7 Å for Al and 2.1 Å for Ga", "hse06_gap_eV": 1.75, "r2scan_rvv10_gap_without_spin_orbit_coupling_eV": 1.46, "spin_orbit_coupling_included": true, "bare_ionisation_energy_eV": 5.41, "bare_electron_affinity_eV": 3.66}, "film": {"formula": "PtAl", "space_group": "P2_13", "lattice_lengths_A": [4.869, 4.869, 4.869], "face": "(110)", "cells_in_the_ending": 1, "outer_planes_before_relaxing": "PtAl, Pt at 0.7 Å, Pt at 1.1 Å, PtAl at 1.7 Å", "on_the_relaxed_bare_face": "each element's outermost atom lies at a depth of 0.0 Å for Al and 0.2 Å for Pt", "note": "The lattice lengths are the unstrained crystal's, and the bare levels the strained film's.", "bare_work_function_eV": 4.86}, "fit": "2 cells of PtAl(110) on 3 of AlGaAs₂(100), with [1-10] along [011], in 68.0 Å² and 136 atoms; the film is strained by +0.9% and +0.5% in the plane and −0.5% along its normal", "values": {"electron_barrier_eV": 0.98, "hole_barrier_eV": 0.77, "work_of_separation_J_per_m2": 2.14, "shortest_distance_across_A": 2.42, "interface_dipole_eV": 0.22}, "standard_errors": {}, "definitions": {"electron_barrier_eV": "The substrate's conduction edge less the Fermi level.", "hole_barrier_eV": "The Fermi level less the substrate's valence edge.", "work_of_separation_J_per_m2": "The energy to part the interface into two relaxed slabs, with the film still strained.", "shortest_distance_across_A": "The shortest distance between an atom of the substrate and one of the film.", "interface_dipole_eV": "How far joining raises the film's levels against the substrate's, from where a common vacuum level puts them."}, "search": ["the learned potential PET-MAD, with D3's dispersion, relaxed 96 placings of 6 pairs of endings, and has a work of separation of 2.28 J/m² for this one", "AlGaAs₂ ends, before relaxing and in one cell of its face, in AlAs, GaAs at 2.0 Å", "PtAl ends, before relaxing and in one cell of its face, in PtAl, Pt at 0.7 Å, Pt at 1.1 Å, PtAl at 1.7 Å", "AlGaAs₂'s indices are on its ordered cell's axes, and its (100) is the (110) face of its parent zincblende", "PtAl is chiral, and the search may have laid it in either hand"], "other_endings": ["in the same DFT with PtAl ending in Pt, PtAl at 0.7 Å, Al at 1.3 Å, Al at 1.7 Å, which ranks 0.16 J/m² behind: electron barrier 0.90 eV, hole barrier 0.85 eV, dipole +0.35 eV and work of separation 1.88 J/m², with a bare work function of 4.90 eV for PtAl and Pt–Al nearest across (its joined cell's furthest atom, of Al, moved 0.88 Å)", "in the same DFT with AlGaAs₂ ending in GaAs, AlAs at 2.0 Å and PtAl ending in Pt, PtAl at 0.7 Å, Al at 1.3 Å, Al at 1.7 Å, which ranks 0.33 J/m² behind: electron barrier 0.85 eV, hole barrier 0.90 eV, dipole +0.30 eV and work of separation 1.72 J/m², with a bare ionisation energy of 5.51 eV for AlGaAs₂, a bare work function of 4.90 eV for PtAl and Pt–Ga nearest across (its joined cell's furthest atom, of Ga, moved 0.84 Å)"], "bonding": "shortest distance across 2.42 Å (Al–As, the film's atom first); contacts within 1.17 times their covalent radii and 0.7 Å of both atoms' shortest: Al–As 4.4 per nm² at 2.42–2.66 Å, Pt–Al 13.2 per nm² at 2.43–2.79 Å, Pt–As 8.8 per nm² at 2.52–2.85 Å", "structure": {"cell_A": [[3.996, 5.672, 0.0], [-7.992, 5.672, 0.0], [0.0, 0.0, 50.4]], "symbols": "Ga As Al As Ga As Al As Ga As Al As Ga As Al As Ga As Al As Ga As Al As Ga As Al As Ga As Al As Ga As Al As Ga As Al As Ga As Al As Ga As Al As Ga As Al As Ga As Al As Ga As Al As Ga As Al As Ga As Al As Ga As Al As Al Al Pt Al Pt Pt Pt Al Al Al Pt Al Pt Pt Pt Al Al Al Pt Al Pt Pt Pt Al Al Al Pt Al Pt Pt Pt Al Al Al Pt Al Pt Pt Pt Al Al Al Pt Al Pt Pt Pt Al Al Al Pt Al Pt Pt Pt Al Al Al Pt Al Pt Pt Pt Al", "substrate_atoms": 72, "positions_from_the_learned_potential_A": [[-4.0, 5.25, 7.68], [-2.0, 9.75, 6.99], [-2.0, 8.52, 9.12], [-4.0, 7.1, 9.24], [-3.99, 5.65, 11.24], [-2.0, 9.89, 11.2], [-2.0, 8.51, 13.22], [-4.0, 7.09, 13.22], [-4.0, 5.67, 15.22], [-2.0, 9.92, 15.22], [-2.0, 8.51, 17.21], [-4.0, 7.09, 17.21], [-4.0, 5.67, 19.21], [-2.0, 9.92, 19.21], [-2.0, 8.51, 21.21], [-4.0, 7.09, 21.21], [-4.0, 5.67, 23.21], [-2.0, 9.92, 23.21], [-1.96, 8.55, 25.28], [-3.97, 7.15, 25.18], [-4.05, 5.74, 27.15], [-6.01, 4.3, 27.32], [-2.29, 9.27, 29.79], [-3.88, 7.25, 29.2], [-4.0, 10.93, 7.68], [1.99, 4.08, 6.99], [2.0, 2.85, 9.12], [-0.0, 1.43, 9.24], [-3.99, 11.33, 11.24], [2.0, 4.22, 11.2], [2.0, 2.84, 13.22], [-0.0, 1.42, 13.22], [0.0, 0.0, 15.22], [2.0, 4.25, 15.22], [2.0, 2.84, 17.21], [-0.0, 1.42, 17.21], [0.0, 0.0, 19.21], [2.0, 4.25, 19.21], [2.0, 2.84, 21.21], [-0.0, 1.42, 21.21], [0.0, 0.0, 23.21], [2.0, 4.25, 23.21], [-5.99, 8.48, 25.18], [-0.02, 1.49, 25.08], [-4.01, 11.31, 26.91], [2.05, 4.14, 27.21], [-5.3, 9.35, 29.56], [-0.53, 1.32, 28.81], [-0.0, 5.25, 7.68], [-2.0, 4.08, 6.99], [-2.0, 2.85, 9.12], [-0.0, 7.1, 9.24], [0.0, 5.65, 11.24], [-2.0, 4.22, 11.2], [-2.0, 2.84, 13.22], [-0.0, 7.09, 13.22], [-0.0, 5.67, 15.22], [-2.0, 4.25, 15.22], [-2.0, 2.84, 17.21], [-0.0, 7.09, 17.21], [-0.0, 5.67, 19.21], [-2.0, 4.25, 19.21], [-2.0, 2.84, 21.21], [-0.0, 7.09, 21.21], [-0.0, 5.67, 23.21], [-2.0, 4.25, 23.21], [-2.05, 2.83, 25.18], [-0.01, 7.06, 25.3], [0.04, 5.51, 27.25], [-2.07, 4.29, 27.13], [-2.2, 3.05, 29.2], [0.02, 5.99, 29.81], [-2.13, 9.01, 43.41], [-5.32, 9.19, 43.09], [-3.69, 7.27, 42.63], [-6.1, 6.39, 42.49], [-0.45, 1.6, 42.06], [-3.52, 10.16, 41.55], [-5.93, 8.38, 40.79], [2.11, 5.36, 40.81], [-4.29, 6.4, 40.21], [-7.33, 6.43, 39.8], [-5.68, 4.49, 39.15], [-4.15, 9.26, 39.13], [1.45, 4.47, 38.48], [-5.54, 7.3, 38.09], [-3.94, 11.22, 37.43], [0.08, 2.51, 37.44], [-2.32, 9.26, 36.8], [-5.32, 9.26, 36.36], [-3.71, 7.3, 35.72], [-6.17, 6.43, 35.73], [-0.54, 1.63, 35.11], [-3.55, 10.13, 34.68], [-5.95, 8.42, 33.97], [2.08, 5.36, 34.01], [-4.34, 6.42, 33.38], [-7.31, 6.41, 32.99], [-5.72, 4.46, 32.32], [-4.18, 9.23, 32.31], [1.42, 4.56, 31.53], [-5.51, 7.29, 31.24], [-3.84, 11.1, 30.64], [0.17, 2.48, 30.78], [1.86, 6.17, 43.41], [-1.32, 6.35, 43.09], [0.3, 4.43, 42.63], [-2.11, 3.55, 42.49], [-4.44, 4.44, 42.06], [0.48, 7.33, 41.55], [-1.93, 5.55, 40.79], [-1.89, 8.2, 40.81], [-0.29, 3.57, 40.21], [-3.33, 3.6, 39.8], [-1.69, 1.65, 39.15], [-0.16, 6.42, 39.13], [-2.55, 7.31, 38.48], [-1.54, 4.47, 38.09], [0.06, 8.38, 37.43], [-3.92, 5.35, 37.44], [1.67, 6.42, 36.8], [-1.32, 6.43, 36.36], [0.3, 4.47, 35.72], [-2.17, 3.59, 35.75], [-4.57, 4.46, 35.08], [0.44, 7.31, 34.71], [-1.95, 5.53, 34.01], [-1.95, 8.17, 34.02], [-0.34, 3.61, 33.38], [-3.31, 3.56, 33.01], [-1.67, 1.66, 32.37], [-0.17, 6.44, 32.41], [-2.55, 7.26, 31.68], [-1.53, 4.45, 31.2], [-0.1, 8.38, 30.67], [-3.87, 5.25, 30.75]], "relaxed_positions_A": [[-4.0, 5.25, 7.68], [-2.0, 9.75, 6.99], [-2.0, 8.52, 9.12], [-4.0, 7.1, 9.24], [-3.99, 5.65, 11.24], [-2.0, 9.89, 11.2], [-2.0, 8.51, 13.22], [-4.0, 7.09, 13.22], [-4.0, 5.67, 15.22], [-2.0, 9.92, 15.22], [-2.0, 8.51, 17.21], [-4.0, 7.09, 17.21], [-4.0, 5.67, 19.21], [-2.0, 9.92, 19.21], [-2.0, 8.51, 21.21], [-4.0, 7.09, 21.21], [-4.0, 5.67, 23.21], [-2.0, 9.92, 23.21], [-1.96, 8.56, 25.29], [-3.97, 7.14, 25.17], [-4.05, 5.74, 27.15], [-6.0, 4.29, 27.34], [-2.3, 9.28, 29.82], [-3.86, 7.26, 29.18], [-4.0, 10.93, 7.68], [1.99, 4.08, 6.99], [2.0, 2.85, 9.12], [-0.0, 1.43, 9.24], [-3.99, 11.33, 11.24], [2.0, 4.22, 11.2], [2.0, 2.84, 13.22], [0.0, 1.42, 13.22], [0.0, 0.0, 15.22], [2.0, 4.25, 15.22], [2.0, 2.84, 17.21], [0.0, 1.42, 17.21], [0.0, 0.0, 19.21], [2.0, 4.25, 19.21], [2.0, 2.84, 21.21], [0.0, 1.42, 21.21], [0.0, 0.0, 23.21], [2.0, 4.25, 23.21], [-5.99, 8.48, 25.19], [-0.02, 1.48, 25.08], [-4.0, 11.28, 26.92], [2.03, 4.13, 27.22], [-5.29, 9.31, 29.56], [-0.58, 1.28, 28.8], [-0.0, 5.25, 7.68], [-2.0, 4.08, 6.99], [-2.0, 2.85, 9.12], [-0.0, 7.1, 9.24], [0.0, 5.65, 11.24], [-2.0, 4.22, 11.2], [-2.0, 2.84, 13.22], [0.0, 7.09, 13.22], [0.0, 5.67, 15.22], [-2.0, 4.25, 15.22], [-2.0, 2.84, 17.21], [0.0, 7.09, 17.21], [0.0, 5.67, 19.21], [-2.0, 4.25, 19.21], [-2.0, 2.84, 21.21], [0.0, 7.09, 21.21], [0.0, 5.67, 23.21], [-2.0, 4.25, 23.21], [-2.05, 2.83, 25.18], [-0.01, 7.05, 25.3], [0.03, 5.52, 27.27], [-2.07, 4.3, 27.11], [-2.2, 3.04, 29.19], [-0.03, 5.99, 29.81], [-2.13, 9.04, 43.44], [-5.31, 9.22, 43.12], [-3.69, 7.3, 42.67], [-6.09, 6.42, 42.53], [-0.44, 1.63, 42.09], [-3.51, 10.19, 41.58], [-5.92, 8.41, 40.83], [2.12, 5.39, 40.84], [-4.28, 6.43, 40.24], [-7.32, 6.46, 39.84], [-5.68, 4.52, 39.19], [-4.15, 9.29, 39.16], [1.46, 4.5, 38.52], [-5.53, 7.33, 38.12], [-3.93, 11.25, 37.47], [0.09, 2.54, 37.48], [-2.31, 9.29, 36.84], [-5.31, 9.29, 36.4], [-3.69, 7.33, 35.75], [-6.17, 6.44, 35.76], [-0.54, 1.65, 35.14], [-3.54, 10.14, 34.7], [-5.94, 8.41, 34.03], [2.08, 5.37, 34.02], [-4.34, 6.43, 33.41], [-7.29, 6.42, 32.99], [-5.72, 4.47, 32.34], [-4.2, 9.23, 32.33], [1.37, 4.56, 31.57], [-5.5, 7.28, 31.26], [-3.89, 11.08, 30.67], [0.17, 2.45, 30.79], [1.87, 6.2, 43.44], [-1.32, 6.38, 43.12], [0.31, 4.46, 42.67], [-2.1, 3.58, 42.53], [-4.44, 4.47, 42.09], [0.49, 7.36, 41.58], [-1.92, 5.58, 40.83], [-1.88, 8.23, 40.84], [-0.29, 3.6, 40.24], [-3.32, 3.63, 39.84], [-1.68, 1.68, 39.19], [-0.15, 6.45, 39.16], [-2.54, 7.34, 38.52], [-1.53, 4.5, 38.12], [0.07, 8.41, 37.47], [-3.91, 5.38, 37.48], [1.68, 6.45, 36.84], [-1.32, 6.45, 36.4], [0.32, 4.51, 35.75], [-2.16, 3.6, 35.77], [-4.56, 4.48, 35.12], [0.45, 7.32, 34.72], [-1.96, 5.54, 34.06], [-1.93, 8.2, 34.04], [-0.32, 3.62, 33.4], [-3.29, 3.57, 33.01], [-1.66, 1.67, 32.4], [-0.18, 6.45, 32.43], [-2.56, 7.26, 31.72], [-1.52, 4.44, 31.2], [-0.1, 8.38, 30.67], [-3.86, 5.26, 30.75]], "largest_force_eV_per_A": 0.01}, "notes_on_the_results": {"warnings": ["The joined cell has rearranged, moving an atom of As in AlGaAs₂ by 1.3 Å, and another search could end elsewhere.", "The crystals have begun to react or mix, and the values include that. These atoms have lost at least half of their shortest bonds to their own crystal, and are bonded to the other: 1 As of AlGaAs₂ (from Al to Pt)."]}, "run_times": ["structure search with the learned potential PET-MAD and D3 (136 atoms): 356 s on 16 vCPUs (AMD EPYC).", "r²SCAN+rVV10 potentials and edges of a bulk crystal in our DFT code (4 atoms): 7 s on 16 vCPUs (Intel Xeon).", "HSE06 band edges of a bulk crystal in our DFT code (4 atoms): 9 s on 16 vCPUs (AMD EPYC).", "r²SCAN+rVV10 relaxation of a slab in our DFT code, 7 runs (64 to 136 atoms): 47 to 295 s each on 16 vCPUs (AMD EPYC).", "r²SCAN+rVV10 single point of a slab in our DFT code, 7 runs (64 to 136 atoms): 70 to 849 s each on 16 vCPUs (AMD EPYC, Intel Xeon)."]}